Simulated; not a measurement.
{"formula": "La3PtGa10", "space_group": "Pmmm", "property": "plasma frequency and Fermi velocity", "method": {"name": "r²SCAN", "program": "The DFT code and BoltzTraP2 26.3.1", "known_error": "In our tests on 28 metals, its plasma frequencies missed the measured ones by 13% in the median and were mostly too high, most of all in the magnets Fe and FeSn, at 1.7 and 2.6 times the measured."}, "notes": ["BoltzTraP2 interpolated the bands from 847 irreducible k-points. The sums over the Fermi surface are at 300 K, without spin–orbit coupling. The plasma frequency is Drude's, unscreened. All electrons are taken to have one mean free path λ, which isn't calculated. Correlations that make electrons heavier are left out."], "structure": {"cell": {"a": 4.342, "b": 4.412, "c": 15.353}, "sites": [["La", "1a", 0, 0, 0], ["La", "2s", 0.5, 0, 0.2527], ["Pt", "1d", 0.5, 0, 0.5], ["Ga", "2q", 0, 0, 0.4114], ["Ga", "2r", 0, 0.5, 0.1571], ["Ga", "2r", 0, 0.5, 0.316], ["Ga", "2t", 0.5, 0.5, 0.0806], ["Ga", "2t", 0.5, 0.5, 0.4122]], "relaxed_in": "r²SCAN", "starting_structure": "a guess, made by putting other elements into another crystal's structure, and relaxing or resizing it with learned potentials"}, "values": {"plasma_frequency_eV": 3.18, "rms_fermi_velocity_1e5_m_per_s": 5.32, "resistivity_times_mean_free_path_1e-16_ohm_m2": 27.2, "lowest_plasma_frequency_eV": 2.0, "highest_plasma_frequency_eV": 3.68, "resistivity_times_mean_free_path_along_best_axis_1e-16_ohm_m2": 20.2, "resistivity_times_mean_free_path_along_worst_axis_1e-16_ohm_m2": 72.2}, "ground_state": {"method": "r²SCAN", "program": "dft", "energy_above_hull_meV_per_atom": 0, "magnetic_order": "none"}, "notes_on_the_results": {"notes": ["The plasma frequency is 3.68 eV along a, 3.57 along b and 2.00 along c, with a root mean square of 3.18. On their own k-mesh, these sums have 0.29 states per eV and atom at the Fermi level.", "The resistivity times λ is 20.2 × 10⁻¹⁶ Ω m² along a, 21.3 along b and 72.2 along c, with a harmonic mean of 27.2."]}, "run_times": {"this_property": ["r²SCAN single point with band energies, 7 runs (14 atoms, 168 k-points): from 15 s (bands at 66 k-points) to 58 s (bands at 847 k-points) on 16 vCPUs, summing to 3.4 min.", "BoltzTraP2, band interpolation and Boltzmann transport, 4 runs (14 atoms, 6 bands): from 2 s (66 irreducible k-points) to 5 s (847 irreducible k-points) on 4 vCPUs (AMD EPYC), summing to 13 s.", "Together these used 55 vCPU-minutes."]}}